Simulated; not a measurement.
{"series": "The size of vanadium on a site of Ga in crystals with a gap, at the charge -1", "what_changes": "the host", "about": "These values are gathered from the members' own records, and the series may have further members that aren't given here. A pair of members is compared in the methods that have both. The methods disagree on it if two put it in opposite orders, each by more than any stated margin, and it's otherwise too close to tell if one is within that margin. Signs are counted likewise. A percentage is null where the mean size is within the margin. Agreement between methods doesn't show that they're right.", "quantities": [{"quantity": "the relaxation volume with the Fermi level tied to the valence band's edge, in Å³", "methods_and_checks": ["Plane-wave PAW DFT, from supercells' stresses, with each method on its own lattice. Against measurements, and as a share of their mean size, HSE06 missed the volumes of 12 dopants in Si, Ge, GaAs and diamond by 20% on average, the pressure shifts of 16 levels in Si, Ge, GaAs and InP by 19%, and the traceless dipoles of 6 defects in Si and diamond by 26%, with every clear sign right. Most of those levels' shifts are largely the band's own. No other host was checked, and so no oxide or nitride."], "members": [{"member": "zinc-blende GaAs", "HSE06": 4.7, "DD-r²SCAN": 4.7, "r²SCAN": 3.9}, {"member": "zinc-blende GaP", "HSE06": 3.7, "DD-r²SCAN": 3.9, "r²SCAN": 2.7}, {"member": "zinc-blende GaSb", "HSE06": 5.3, "DD-r²SCAN": 4.8, "r²SCAN": 3.9}], "agreement": {"margin": 0.7, "all methods": {"on_each_member's_sign": {"agree": 3, "disagree": 0}, "on_each_pair's_order": {"agree": 2, "disagree": 0, "too_close_to_tell": 1}}, "DD-r²SCAN against HSE06": {"on_each_member's_sign": {"agree": 3, "disagree": 0}, "on_each_pair's_order": {"agree": 2, "disagree": 0, "too_close_to_tell": 1}, "mean_difference": -0.1, "mean_absolute_difference_as_percent_of_the_mean_size": 5.1, "mean_absolute_difference_in_changes_between_members_as_percent_of_their_mean_size": 43.7}, "r²SCAN against HSE06": {"on_each_member's_sign": {"agree": 3, "disagree": 0}, "on_each_pair's_order": {"agree": 2, "disagree": 0, "too_close_to_tell": 1}, "mean_difference": -1.07, "mean_absolute_difference_as_percent_of_the_mean_size": 23.4, "mean_absolute_difference_in_changes_between_members_as_percent_of_their_mean_size": 37.5}}}]}